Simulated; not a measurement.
{"title": "Ordered monolayers of R–NH₂ (R = butyl) on bare α-Al₂O₃(0001)", "method": "Plane-wave PAW DFT in VASP 6.6.1, at 0 K with no vibrations. rev-vdW-DF2 relaxed the structures, and r²SCAN+rVV10, optB88-vdW and BEEF-vdW are single points on those. The three vdW-DFs use VASP's recommended PAW datasets at 500 eV, and r²SCAN+rVV10 harder ones at 600 eV. The single points have real-space projectors, a dipole correction and on a metal a finer mesh of k-points than the relaxations. Smearing is Gaussian, of 0.15 eV on a metal and otherwise 0.03, and energies are extrapolated to none. At each density, rigid molecules with extended chains were packed from random starts, the learned potential PET-MAD-S with D3 relaxed and varied the best of those, and DFT relaxed the lowest few. The free molecule is the lowest of up to four conformers, with its chain extended. A second search on the potential began from the lowest arrangements of the heads and their protons that it had found with ethyl tails.", "known_errors": "This kind of calculation missed our marks against measured monolayers, each of which was compared at its measured density, or else at the one with the lowest energy per molecule. For 33 layers the change of work function was off by 0.5 to 0.6 eV (69 to 87%, by the functional), mostly too negative, which is about as poor as guessing one value. Only 8 of those were measured from a clean face, and there rev-vdW-DF2 was off by 0.4 eV (56%). The tilts of 22 were off by 23° (109%), mostly too large. The thicknesses of 13 were off by 18%, and the densities of 18 by 19%, both mostly too small. The energies are unchecked. A second, harder search of 55 random layers found a packing over 0.1 eV lower for 3 of them, by up to 0.3 eV (16%). It moved their changes of work function, which depend strongly on the packing, by about 0.14 eV (12%) on average, and by up to 1.6 eV. Finer k-points moved 16 layers' energies by at most 0.02 eV (0.3% on average). The layer is a perfect crystal with at most three molecules in its cell, on a flat face. So small a cell can space the heads unevenly, which overstates a layer's crowding. A real layer has disordered chains, domains and pinholes, and may rebuild the face, as thiolates do on Cu, Ag and Au by binding adatoms. The search started from the stated form of the head, with acidic protons free to move, so another form may be lower. No barrier to forming the layer, or to its falling apart, was calculated. The energies leave out the entropy that a gas loses on binding, and any solvent, so they don't by themselves say which density forms. ", "face": {"name": "bare α-Al₂O₃(0001)", "made": "The slab was cut from the bulk crystal, with 4 Al–O₃–Al layers, of which the lowest is held. Its back is bare and relaxed. It keeps the lattice constants of r²SCAN+rVV10, and was relaxed again in each layer's own cell."}, "molecule": {"formula": "C₄H₁₁N", "smiles": "NCCCC", "R": "butyl"}, "equation": "R–NH₂ → RNH₂*", "notation": "* marks what is on the face, and a negative energy is downhill from the clean face and the gas. A tilt is from the face's normal, and the thickness runs from the clean face's highest atom to each molecule's highest, both other than H, and is averaged over the cell's molecules. The change of work function is that of the vacuum level over the face, against that under the slab. It leaves out band bending.", "layers": [{"molecules_per_nm²": 5.11, "area_per_molecule_Å²": 19.6, "molecules_in_the_cell": 1, "k_points": "4×4", "energy_of_the_equation_per_molecule_eV": {"rev-vdW-DF2": -1.73, "r²SCAN+rVV10": -1.83, "optB88-vdW": -1.94, "BEEF-vdW": -1.41}, "energy_per_area_in_rev-vdW-DF2_eV_per_nm²": -8.8, "change_of_work_function_eV": {"rev-vdW-DF2": -3.68, "r²SCAN+rVV10": -3.73, "optB88-vdW": -3.71, "BEEF-vdW": -3.71}, "tilt_of_each_tail_degrees": [30], "thickness_Å": 6.3, "gauche_bonds_within_the_cell's_tails": 0, "each_molecule's_bonds_to_the_face_Å": ["N–Al 2.03"], "packings_relaxed_with_the_potential": 179, "DFT's_other_packings_above_it_eV_per_molecule": [0.04, 0.06]}, {"molecules_per_nm²": 3.41, "area_per_molecule_Å²": 29.3, "molecules_in_the_cell": 2, "k_points": "2×4", "energy_of_the_equation_per_molecule_eV": {"rev-vdW-DF2": -2.04, "r²SCAN+rVV10": -2.17, "optB88-vdW": -2.23, "BEEF-vdW": -1.73}, "energy_per_area_in_rev-vdW-DF2_eV_per_nm²": -6.9, "change_of_work_function_eV": {"rev-vdW-DF2": -2.27, "r²SCAN+rVV10": -2.25, "optB88-vdW": -2.28, "BEEF-vdW": -2.28}, "tilt_of_each_tail_degrees": [50, 78], "thickness_Å": 4.4, "gauche_bonds_within_the_cell's_tails": 0, "each_molecule's_bonds_to_the_face_Å": ["N–Al 2.00", "N–Al 1.99"], "packings_relaxed_with_the_potential": 236, "DFT's_other_packings_above_it_eV_per_molecule": [0.07, 0.08]}, {"molecules_per_nm²": 2.56, "area_per_molecule_Å²": 39.1, "molecules_in_the_cell": 1, "k_points": "2×4", "energy_of_the_equation_per_molecule_eV": {"rev-vdW-DF2": -2.23, "r²SCAN+rVV10": -2.39, "optB88-vdW": -2.42, "BEEF-vdW": -1.88}, "energy_per_area_in_rev-vdW-DF2_eV_per_nm²": -5.7, "change_of_work_function_eV": {"rev-vdW-DF2": -1.51, "r²SCAN+rVV10": -1.47, "optB88-vdW": -1.52, "BEEF-vdW": -1.51}, "tilt_of_each_tail_degrees": [84], "thickness_Å": 3.2, "gauche_bonds_within_the_cell's_tails": 0, "each_molecule's_bonds_to_the_face_Å": ["N–Al 1.98"], "packings_relaxed_with_the_potential": 179, "DFT's_other_packings_above_it_eV_per_molecule": [0.07, 0.11]}], "between_the_densities": {"molecules_per_nm²_with_the_lowest_energy_per_molecule": {"rev-vdW-DF2": 2.56, "r²SCAN+rVV10": 2.56, "optB88-vdW": 2.56, "BEEF-vdW": 2.56}, "one_density_is_within_0.05_eV_of_the_lowest_in_every_method": true, "energy_of_each_added_molecule_eV": {"from 2.56 to 3.41 per nm²": {"rev-vdW-DF2": -1.5, "r²SCAN+rVV10": -1.5, "optB88-vdW": -1.7, "BEEF-vdW": -1.3}, "from 3.41 to 5.11 per nm²": {"rev-vdW-DF2": -1.1, "r²SCAN+rVV10": -1.2, "optB88-vdW": -1.4, "BEEF-vdW": -0.8}}, "note": "An added molecule's energy is a small difference between two layers, which magnifies their errors several times."}, "structure_of_one_layer": {"molecules_per_nm²": 5.11, "cell_Å": [[4.491, -1.556, 0.0], [-0.898, 4.668, 0.0], [0.0, 0.0, 36.0]], "atoms_Å": ["Al 0.00 0.00 1.00 held", "O 2.92 -0.97 1.14 held", "O 3.87 1.45 1.14 held", "O 1.30 1.07 1.14 held", "Al 0.90 2.59 2.00 held", "Al 2.70 0.52 2.31", "O 0.61 4.05 3.30", "O -0.22 1.62 3.30", "O 2.30 2.12 3.29", "Al 0.00 0.00 4.19", "Al 0.90 2.59 4.63", "O -0.62 3.22 5.51", "O 1.13 0.98 5.51", "O 2.20 3.59 5.51", "Al 2.71 0.52 6.51", "Al 0.01 0.00 6.78", "O 2.51 2.01 7.77", "O 1.54 -0.41 7.64", "O 4.11 -0.03 7.67", "Al 0.91 2.60 8.03", "N 0.34 2.92 9.95", "C 1.07 4.00 10.65", "C 0.50 4.38 12.01", "C 1.32 5.47 12.71", "C 0.82 5.79 14.12", "H -0.60 3.23 9.64", "H 0.23 2.09 10.53", "H 1.08 4.85 9.94", "H 2.12 3.67 10.75", "H -0.55 4.71 11.90", "H 0.47 3.48 12.66", "H 1.31 6.38 12.08", "H 2.37 5.14 12.76", "H -0.23 6.12 14.11", "H 0.89 4.91 14.77", "H 1.42 6.60 14.58"]}, "run_times": ["rev-vdW-DF2 relaxation of a molecule in VASP, with the learned potential PET-MAD-S choosing the steps, 2 runs (16 atoms): 189 to 276 s each on 32 vCPUs (AMD EPYC).", "single points of a molecule in VASP, in rev-vdW-DF2, optB88-vdW, BEEF-vdW (16 atoms): 224 s on 32 vCPUs (AMD EPYC).", "single points of a molecule in VASP, in r²SCAN+rVV10 (16 atoms): 197 s on 32 vCPUs (Intel Xeon).", "search over packings with the learned potential PET-MAD-S and D3, 12 runs (30 to 56 atoms): 122 to 297 s each on 16 vCPUs (AMD EPYC, Intel Xeon).", "rev-vdW-DF2 relaxation in VASP, with the learned potential PET-MAD-S choosing the steps, 7 runs (20 to 40 atoms): 336 to 714 s each on 16 vCPUs (AMD EPYC, Intel Xeon).", "single points in VASP, in rev-vdW-DF2, optB88-vdW, BEEF-vdW, 3 runs (20 to 40 atoms): 396 to 807 s each on 16 vCPUs (AMD EPYC).", "single points in VASP, in r²SCAN+rVV10, 6 runs (20 to 92 atoms): 371 to 1,233 s each on 32 vCPUs (AMD EPYC, Intel Xeon).", "single points in VASP, in rev-vdW-DF2, with spin (36 atoms): 230 s on 16 vCPUs (AMD EPYC).", "search over packings with the learned potential PET-MAD-S and D3, 6 runs (80 to 92 atoms): 302 to 618 s each on 32 vCPUs (AMD EPYC, Intel Xeon).", "rev-vdW-DF2 relaxation in VASP, with the learned potential PET-MAD-S choosing the steps, 9 runs (56 to 92 atoms): 451 to 1,562 s each on 32 vCPUs (AMD EPYC, Intel Xeon).", "single points in VASP, in rev-vdW-DF2, optB88-vdW, BEEF-vdW, 3 runs (56 to 92 atoms): 653 to 737 s each on 32 vCPUs (AMD EPYC).", "single points in VASP, in rev-vdW-DF2, with spin, 2 runs (56 to 92 atoms): 395 to 901 s each on 32 vCPUs (AMD EPYC)."]}